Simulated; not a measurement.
{"series": "Competing phases: a (001) superlattice of perovskite SrTiO₃ and BaTiO₃, stress-free", "what_changes": "the number of planes of each", "about": "These values are gathered from the members' own records, and the series may have further members that aren't given here. A pair of members is compared in the methods that have both. The methods disagree on it if two put it in opposite orders, each by more than any stated margin, and it's otherwise too close to tell if one is within that margin. Signs are counted likewise. A percentage is null where the mean size is within the margin. Agreement between methods doesn't show that they're right.", "quantities": [{"quantity": "its energy over the compounds into which it could split, in meV per formula unit", "methods_and_checks": ["DFT in VASP at 0 K, in small ordered cells, from structures that the learned potential PET-MAD proposed. Each functional has its own relaxations, but for HSE06, which is on the r²SCAN+rVV10 structures. For such cells it has no check against measurements."], "members": [{"member": "3 and 1", "r²SCAN+rVV10": 12.1, "PBEsol": 11.2, "LDA": 13.3, "HSE06": 14.6}, {"member": "1 and 1", "r²SCAN+rVV10": 11.5, "PBEsol": 9.4, "LDA": 10.4, "HSE06": 13.5}, {"member": "2 and 2", "r²SCAN+rVV10": 16.6, "PBEsol": 13.8, "LDA": 16.0, "HSE06": 19.8}, {"member": "1 and 3", "r²SCAN+rVV10": 11.0, "PBEsol": 8.5, "LDA": 9.2, "HSE06": 13.6}], "agreement": {"margin": 1.5, "all methods": {"on_each_member's_sign": {"agree": 4, "disagree": 0}, "on_each_pair's_order": {"agree": 3, "disagree": 0, "too_close_to_tell": 3}}, "PBEsol against r²SCAN+rVV10": {"on_each_member's_sign": {"agree": 4, "disagree": 0}, "on_each_pair's_order": {"agree": 3, "disagree": 0, "too_close_to_tell": 3}, "mean_difference": -2.08, "mean_absolute_difference_as_percent_of_the_mean_size": 16.2, "mean_absolute_difference_in_changes_between_members_as_percent_of_their_mean_size": 35.1}, "LDA against r²SCAN+rVV10": {"on_each_member's_sign": {"agree": 4, "disagree": 0}, "on_each_pair's_order": {"agree": 3, "disagree": 0, "too_close_to_tell": 3}, "mean_difference": -0.575, "mean_absolute_difference_as_percent_of_the_mean_size": 9.2, "mean_absolute_difference_in_changes_between_members_as_percent_of_their_mean_size": 54.6}, "HSE06 against r²SCAN+rVV10": {"on_each_member's_sign": {"agree": 4, "disagree": 0}, "on_each_pair's_order": {"agree": 3, "disagree": 0, "too_close_to_tell": 3}, "mean_difference": 2.57, "mean_absolute_difference_as_percent_of_the_mean_size": 20.1, "mean_absolute_difference_in_changes_between_members_as_percent_of_their_mean_size": 21.3}}}]}